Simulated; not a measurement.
{"material": "I4/mcm CoSn₂(101) on Immm RbO(011)", "family": "metals on semiconductors and insulators", "design": {"substrate": "RbO", "film": "CoSn2", "fit": 1}, "method": "One abrupt interface between two stoichiometric slabs in vacuum, at 0 K, with the film strained to the substrate. Each crystal was relaxed beforehand in r²SCAN+rVV10 in VASP. The learned potential PET-MAD ranked its faces and endings, and with D3 chose the arrangement, and but for a ferromagnet set the film's thinning and inner displacements and each slab's far face, which DFT holds as they are. r²SCAN+rVV10 in our DFT code (PAW, 480 eV, dipole correction) relaxed up to 6 Å on each side of the interface, and the same atoms of each slab alone, for up to three pairs of endings. The values are those of the pair with the highest work of separation less what its two cuts cost in the potential. Band edges are those of the unstrained bulk crystals in HSE06, plus any spin–orbit shift from r²SCAN in VASP, lined up by the atoms' potentials in each slab's middle, and followed to the interface along any field there.", "check_against_measurements": {"summary": "The barriers were compared with published measurements on 249 pairs, whatever face was measured and with a pair's two barriers related by its measured gap, and were 0.45 eV off for electrons and 0.53 for holes (root mean square), with the largest misses on wide gaps. Their differences between two substrates under one metal beat predicting none, though for electrons only narrowly without the gaps of over 5 eV, but those between two metals on one substrate didn't: they were 0.44 eV off against 0.38, though 70% of those measured at 0.2 eV or more had the right sign. The works were compared with those of 62 pairs, mostly from liquid drops on ceramics or glass and then raised by 28% (the median by which the solid metals' calculated surface energies exceed their liquids' measured surface tensions), and were 0.76 J/m² too high on average, most of all on nitrides, SiC and diamond, and their differences were worse than predicting none (1.04 against 0.54 J/m²). The dipole is unchecked. Where two metals' barriers were calculated to differ by 0.65 eV or more, the measured difference was typically a third of that, so a ranking of metals is the calculation's, and may not hold in real contacts. The 25 electron barriers that were calculated at 0.6 eV or less, with 1.5 eV or more for holes, were 0.5 eV too low on average. About a fifth of the library was added after this comparison: most of its magnets, ordered alloys and semimetals, every crystal of over 24 atoms, and those with Pr, Nd or a noble gas. Eleven electron barriers with those metals, seven of them Cr's, were then 0.77 eV off, or 0.43 without Cr on BN, which was 2.2 eV too low. Three more were stopped unfinished.", "properties": {"electron barrier": {"bar": "missed, with an error in a change of substrate of 0.63 eV, against a bar of 0.40 and 1.31 for predicting no change", "least_change_taken_as_resolved": "0.65 eV"}, "hole barrier": {"bar": "missed, with an error in a change of substrate of 0.80 eV, against a bar of 0.40 and 1.71 for predicting no change", "least_change_taken_as_resolved": "0.8 eV"}}, "failed": {"a barrier's change between two metals on one substrate": "an error of 0.44 eV, against a bar of 0.40 and 0.38 for predicting no change", "work of separation": "an error in a change of 1.04 J/m², against a bar of 0.45 and 0.54 for predicting no change"}}, "known_limit": "Against measurements of liquid metals on crystals with a gap, this method's works of separation did worse than predicting no change. They are those of ideal, clean faces, and can be many times the measured ones, above all on diamond, SiC and nitrides. Our DFT code often warns that a k-mesh, which is shifted off Γ, lacks the crystal's symmetry. For 107 bulk crystals with that warning, the HSE06 gaps were within 0.1 eV of VASP's. Its effect on the slabs is untested.", "warnings": ["Nothing tests whether the two crystals would react, or whether this interface could be grown. Other faces, endings or oxygen contents can give very different values."], "substrate": {"formula": "RbO", "space_group": "Immm", "lattice_lengths_A": [4.14, 5.951, 7.025], "face": "(011)", "cells_in_the_ending": 1, "outer_planes_before_relaxing": "Rb, O at 0.5 Å, O at 1.7 Å, Rb at 2.2 Å", "hse06_gap_eV": 3.5, "spin_orbit_coupling_included": true, "bare_ionisation_energy_eV": 2.63, "bare_electron_affinity_eV": -0.87}, "film": {"formula": "CoSn2", "space_group": "I4/mcm", "lattice_lengths_A": [6.29, 6.29, 5.416], "face": "(101)", "cells_in_the_ending": 1, "outer_planes_before_relaxing": "Sn, Co at 0.3 Å, Sn at 0.7 Å, Sn at 2.1 Å", "bare_work_function_eV": 4.41}, "fit": "3 cells of CoSn₂(101) on 4 of RbO(011), with [10-1] along [100], in 76.2 Å² and 118 atoms; the film is strained by −0.2% and −2.4% in the plane and +1.2% along its normal", "values": {"electron_barrier_eV": 2.66, "hole_barrier_eV": 0.84, "work_of_separation_J_per_m2": 0.38, "shortest_distance_across_A": 3.5, "interface_dipole_eV": 2.62}, "standard_errors": {}, "definitions": {"electron_barrier_eV": "The substrate's conduction edge less the Fermi level.", "hole_barrier_eV": "The Fermi level less the substrate's valence edge.", "work_of_separation_J_per_m2": "The energy to part the interface into two relaxed slabs, with the film still strained.", "shortest_distance_across_A": "The shortest distance between an atom of the substrate and one of the film.", "interface_dipole_eV": "How far joining raises the film's levels against the substrate's, from where a common vacuum level puts them."}, "search": ["the learned potential PET-MAD, with D3's dispersion, relaxed 32 placings, and has a work of separation of 0.49 J/m² for this one", "RbO ends, before relaxing and in one cell of its face, in Rb, O at 0.5 Å, O at 1.7 Å, Rb at 2.2 Å", "CoSn₂ ends, before relaxing and in one cell of its face, in Sn, Co at 0.3 Å, Sn at 0.7 Å, Sn at 2.1 Å"], "other_endings": [], "bonding": "shortest distance across 3.50 Å (Sn–Rb, the film's atom first); contacts within 1.17 times their covalent radii and 0.7 Å of both atoms' shortest: Sn–Rb 6.6 per nm² at 3.50–4.14 Å, Co–Rb 1.3 per nm² at 3.66 Å", "structure": {"cell_A": [[8.28, 0.0, 0.0], [-4.14, 9.207, 0.0], [0.0, 0.0, 44.8]], "symbols": "Rb O O Rb Rb O O Rb Rb O O Rb Rb O O Rb Rb O O Rb Rb O O Rb Rb O O Rb Rb O O Rb Rb O O Rb Rb O O Rb Rb O O Rb Rb O O Rb Rb O O Rb Rb O O Rb Rb O O Rb Rb O O Rb Sn Co Sn Sn Co Sn Sn Co Sn Sn Co Sn Sn Co Sn Sn Co Sn Sn Co Sn Sn Co Sn Sn Co Sn Sn Co Sn Sn Co Sn Sn Co Sn Sn Co Sn Sn Co Sn Sn Co Sn Sn Co Sn Sn Co Sn Sn Co Sn", "substrate_atoms": 64, "positions_from_the_learned_potential_A": [[-0.01, 1.63, 7.28], [-0.02, 4.46, 7.83], [2.05, 0.84, 8.98], [2.06, 3.65, 9.52], [2.07, 0.91, 11.84], [2.07, 3.7, 12.38], [-0.0, 0.08, 13.54], [-0.0, 2.88, 14.07], [-0.0, 0.15, 16.39], [-0.0, 2.95, 16.92], [-0.0, 3.93, 18.08], [2.07, 2.13, 18.66], [-0.03, 4.01, 20.99], [2.04, 2.16, 21.46], [2.02, 3.14, 22.58], [-0.06, 1.37, 23.19], [-2.08, 6.23, 7.28], [-2.09, 9.06, 7.83], [-0.02, 5.44, 8.98], [-0.01, 8.25, 9.52], [-0.0, 5.51, 11.84], [-0.0, 8.31, 12.38], [-2.07, 4.68, 13.54], [-2.07, 7.48, 14.07], [-2.07, 4.75, 16.39], [-2.07, 7.55, 16.92], [-2.07, 8.53, 18.08], [0.01, 6.74, 18.65], [-2.05, 8.58, 21.01], [0.01, 6.75, 21.52], [0.02, 7.78, 22.59], [-2.04, 6.06, 23.43], [4.13, 1.63, 7.28], [4.12, 4.46, 7.83], [6.19, 0.84, 8.98], [6.2, 3.65, 9.52], [6.21, 0.91, 11.84], [6.21, 3.7, 12.38], [4.14, 0.08, 13.54], [4.14, 2.88, 14.07], [4.14, 0.15, 16.39], [4.14, 2.95, 16.92], [4.14, 3.93, 18.08], [6.21, 2.14, 18.65], [4.09, 4.0, 21.0], [6.15, 2.17, 21.43], [6.17, 3.15, 22.55], [4.1, 1.45, 23.38], [2.06, 6.23, 7.28], [2.05, 9.06, 7.83], [4.12, 5.44, 8.98], [4.13, 8.25, 9.52], [4.14, 5.51, 11.84], [4.14, 8.31, 12.38], [2.07, 4.68, 13.54], [2.07, 7.48, 14.07], [2.07, 4.75, 16.39], [2.07, 7.55, 16.92], [2.07, 8.53, 18.08], [4.15, 6.74, 18.65], [2.07, 8.57, 21.0], [4.16, 6.75, 21.5], [4.16, 7.77, 22.58], [2.1, 6.02, 23.4], [0.6, 7.24, 37.52], [-1.31, 8.97, 36.94], [5.18, 1.02, 37.01], [2.73, 8.07, 35.49], [-3.12, 9.04, 35.01], [-0.64, 7.99, 34.72], [5.08, 0.84, 33.39], [3.4, 9.03, 33.0], [1.75, 6.99, 32.7], [-0.83, 8.0, 31.3], [1.66, 9.02, 30.99], [4.12, 8.0, 30.61], [1.56, 7.0, 29.27], [-0.1, 9.02, 28.99], [6.48, 0.77, 28.5], [4.01, 7.82, 26.93], [-1.91, 9.06, 27.05], [0.33, 7.79, 26.45], [0.6, 1.1, 37.52], [6.97, 2.83, 36.94], [1.04, 4.09, 37.01], [2.73, 1.94, 35.49], [5.16, 2.91, 35.01], [-0.64, 1.86, 34.72], [0.94, 3.91, 33.39], [3.4, 2.89, 33.0], [1.75, 0.85, 32.7], [-0.83, 1.86, 31.3], [1.66, 2.88, 31.0], [4.13, 1.87, 30.62], [1.57, 0.84, 29.3], [-0.1, 2.89, 28.99], [2.32, 3.87, 28.52], [3.99, 1.7, 27.08], [6.36, 2.94, 27.06], [0.4, 1.68, 26.59], [4.74, 4.17, 37.52], [2.83, 5.9, 36.94], [-3.1, 7.16, 37.01], [-1.41, 5.0, 35.49], [1.02, 5.98, 35.01], [3.5, 4.92, 34.72], [5.08, 6.98, 33.39], [-0.74, 5.96, 33.0], [5.89, 3.92, 32.7], [3.31, 4.93, 31.3], [-2.49, 5.95, 30.99], [-0.01, 4.94, 30.62], [5.71, 3.93, 29.27], [4.04, 5.94, 28.97], [-1.81, 6.91, 28.5], [-0.14, 4.78, 26.98], [2.21, 6.02, 27.05], [4.45, 4.68, 26.47]], "relaxed_positions_A": [[-0.01, 1.63, 7.28], [-0.02, 4.46, 7.83], [2.05, 0.84, 8.98], [2.06, 3.65, 9.52], [2.07, 0.91, 11.84], [2.07, 3.7, 12.38], [0.0, 0.08, 13.54], [0.0, 2.88, 14.07], [0.0, 0.15, 16.39], [0.0, 2.95, 16.92], [0.0, 3.93, 18.08], [2.07, 2.12, 18.63], [-0.03, 4.03, 20.95], [2.05, 2.16, 21.46], [2.03, 3.17, 22.53], [-0.06, 1.36, 23.14], [-2.08, 6.23, 7.28], [-2.09, 9.06, 7.83], [-0.02, 5.44, 8.98], [-0.01, 8.25, 9.52], [0.0, 5.51, 11.84], [0.0, 8.31, 12.38], [-2.07, 4.68, 13.54], [-2.07, 7.48, 14.07], [-2.07, 4.75, 16.39], [-2.07, 7.55, 16.92], [-2.07, 8.53, 18.08], [0.0, 6.73, 18.63], [-2.05, 8.59, 20.95], [0.01, 6.76, 21.54], [0.01, 7.8, 22.58], [-2.05, 6.06, 23.37], [4.13, 1.63, 7.28], [4.12, 4.46, 7.83], [6.19, 0.84, 8.98], [6.2, 3.65, 9.52], [6.21, 0.91, 11.84], [6.21, 3.7, 12.38], [4.14, 0.08, 13.54], [4.14, 2.88, 14.07], [4.14, 0.15, 16.39], [4.14, 2.95, 16.92], [4.14, 3.93, 18.08], [6.21, 2.12, 18.62], [4.1, 4.01, 20.95], [6.16, 2.18, 21.43], [6.17, 3.18, 22.52], [4.11, 1.43, 23.31], [2.06, 6.23, 7.28], [2.05, 9.06, 7.83], [4.12, 5.44, 8.98], [4.13, 8.25, 9.52], [4.14, 5.51, 11.84], [4.14, 8.31, 12.38], [2.07, 4.68, 13.54], [2.07, 7.48, 14.07], [2.07, 4.75, 16.39], [2.07, 7.55, 16.92], [2.07, 8.53, 18.08], [4.14, 6.73, 18.63], [2.06, 8.58, 20.95], [4.16, 6.75, 21.5], [4.15, 7.8, 22.53], [2.1, 5.99, 23.36], [0.6, 7.23, 37.57], [-1.31, 8.96, 36.99], [5.18, 1.02, 37.05], [2.73, 8.07, 35.54], [-3.12, 9.04, 35.06], [-0.64, 7.99, 34.77], [5.08, 0.83, 33.44], [3.4, 9.03, 33.05], [1.75, 6.98, 32.74], [-0.82, 7.98, 31.31], [1.67, 9.01, 31.01], [4.14, 8.0, 30.65], [1.58, 7.01, 29.25], [-0.09, 9.03, 29.0], [6.48, 0.79, 28.49], [3.99, 7.84, 26.97], [-1.93, 9.07, 27.03], [0.32, 7.8, 26.46], [0.6, 1.09, 37.57], [6.97, 2.82, 36.99], [1.04, 4.09, 37.05], [2.73, 1.93, 35.54], [5.16, 2.9, 35.06], [-0.64, 1.85, 34.77], [0.94, 3.9, 33.44], [3.4, 2.89, 33.05], [1.75, 0.84, 32.74], [-0.82, 1.85, 31.31], [1.67, 2.87, 31.01], [4.15, 1.87, 30.65], [1.59, 0.85, 29.29], [-0.08, 2.9, 29.0], [2.32, 3.88, 28.51], [3.98, 1.71, 27.07], [6.35, 2.94, 27.03], [0.38, 1.69, 26.59], [4.74, 4.16, 37.57], [2.83, 5.89, 36.99], [-3.1, 7.15, 37.05], [-1.41, 5.0, 35.54], [1.02, 5.97, 35.06], [3.5, 4.92, 34.77], [5.08, 6.97, 33.44], [-0.74, 5.96, 33.05], [5.89, 3.91, 32.74], [3.32, 4.92, 31.31], [-2.48, 5.94, 31.01], [0.01, 4.94, 30.65], [5.73, 3.94, 29.27], [4.05, 5.96, 28.98], [-1.81, 6.94, 28.49], [-0.16, 4.78, 26.99], [2.2, 6.02, 27.02], [4.44, 4.69, 26.51]], "largest_force_eV_per_A": 0.017}, "run_times": ["structure search with the learned potential PET-MAD and D3 (118 atoms): 168 s on 16 vCPUs (Intel Xeon).", "r²SCAN+rVV10 potentials and edges of a bulk crystal in our DFT code (4 atoms): 5 s on 16 vCPUs (AMD EPYC).", "HSE06 band edges of a bulk crystal in our DFT code (4 atoms): 6 s on 16 vCPUs (AMD EPYC).", "r²SCAN+rVV10 relaxation of a slab in our DFT code, 3 runs (54 to 118 atoms): 48 to 224 s each on 16 vCPUs (AMD EPYC, Intel Xeon).", "r²SCAN+rVV10 single point of a slab in our DFT code, 3 runs (54 to 118 atoms): 59 to 427 s each on 16 vCPUs (AMD EPYC, Intel Xeon)."]}